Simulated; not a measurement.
{"formula": "Fr2AgInCl6", "space_group": "Fm-3m", "property": "band gap", "method": {"name": "HSE06, without phonons or spin–orbit coupling, but for the values that name the coupling", "program": "dft", "known_error": "In our tests on 80 compounds of Cu or Ag, HSE06 missed the measured gap by 0.35 eV on average, and was usually too narrow."}, "notes": ["The change that spin–orbit coupling makes to the gap is from HSE06 made self-consistent with it.", "The remaining notes are on the crystal's structure and ground state.", "Nearly all the compounds of Fr from which the hull is built are copies of like elements' compounds, so a missing competing phase is likelier than usual."], "structure": {"cell": {"a": 10.483}, "sites": [["Fr", "8c", 0.25, 0.25, 0.25], ["Ag", "4a", 0, 0, 0], ["In", "4b", 0.5, 0.5, 0.5], ["Cl", "24e", 0.2582, 0, 0]], "relaxed_in": "r²SCAN+rVV10", "starting_structure": "a guess, made by putting other elements into another crystal's structure, with its cell estimated from like compounds, by learned potentials and a fit to DFT's volumes"}, "values": {"band_gap_eV": 2.39, "gap_type": "direct", "valence_top_at": "Γ", "conduction_bottom_at": "Γ", "least_direct_gap_eV": 2.39, "band_gap_with_spin_orbit_eV": 2.37, "least_direct_gap_with_spin_orbit_eV": 2.37}, "ground_state": {"method": "r²SCAN+rVV10", "program": "dft", "energy_above_hull_meV_per_atom": 0, "band_gap_eV": 1.55, "band_gap_with_spin_orbit_eV": 1.53, "magnetic_order": "none"}, "run_times": {"this_property": ["HSE06 single point with band energies (10 atoms, 3×3×3 k-mesh, bands at 2 k-points): 9 s on 16 vCPUs (Intel Xeon).", "HSE06 single point (10 atoms, 16 k-points): 5 s on 16 vCPUs (AMD EPYC).", "HSE06+SOC single point (10 atoms, 16 k-points): 83 s on 32 vCPUs (Intel Xeon).", "Together these used 48 vCPU-minutes."]}}